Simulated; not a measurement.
{"reaction": "CoCl2 + SiH2 → Co(SiH2Cl)Cl", "what": "Insertion in the gas: SiH2 inserts into the Co–Cl bond.", "about": "One reaction of two uncharged molecules in the gas. The first is a precursor for atomic layer or chemical vapour deposition, a fragment of one or the product of its earlier exchanges, and the other a co-reactant, etchant, by-product or radical that it may meet. Such reactions run where doses overlap, and are only analogues of those on a surface. The reaction was listed by rule, so the same pair may react faster in another way, and its molecules may never have been made. Each is taken as a monomer, though some, such as BH3 and many of Al's, dimerise. Formulas show which atoms are joined, and no multiple bonds.", "method": {"program": "PySCF 2.15.1, in Gaussian basis sets with density fitting. Elements beyond Kr have scalar-relativistic core potentials, and lighter ones no relativity.", "search": "The learned potential OrbMol-v2 searched each molecule's shapes, conformers and spins. It sought the path from random guesses with the bonds half made, and by drawing the free molecules together, and followed each saddle down on both sides. Isomers of one complex are taken to interconvert freely.", "structures": "The lowest few forms of each molecule and the lowest path's saddles were relaxed in ωB97X-D3(BJ), in def2-TZVP with def2-SVP on C and H. So were that path's intermediates, and the reactants' complex and the deepest one where the potential binds them by over 34 kJ/mol, in one whole spin. That functional also gave the harmonic vibrations (by finite differences), the dipoles, the Mayer bond orders and the Hirshfeld charges, whose free atoms are spherical, spin-restricted Hartree–Fock ones.", "energies": "Single points on those structures in def2-TZVPD, with no counterpoise correction. ωB97M-V is the main method, and each molecule has the spin that is lowest in it. Open shells are unrestricted, and so is a singlet saddle, pair's complex or molecule with a partly filled d shell, where ωB97X-D3(BJ) finds that lower. Those states were tested for stability only in that functional, from which the others start. The d⁰ molecules of Cr, Ru and Os were tested too, unless a doubt says otherwise, but are taken as open shells only where all four functionals prefer that by 8 kJ/mol or more, since exact exchange favours it. Other singlet molecules are restricted and untested. r²SCAN has no exact exchange, and usually puts barriers too low. Spin–orbit coupling is left out, but for the levels of free O, OH and halogen atoms, which are from separate first-order PBE0 runs in our DFT code.", "CCSD(T)": "On restricted Hartree–Fock orbitals with a frozen core, in def2-TZVPP, plus MP2's change on going to def2-QZVPP. It isn't extrapolated to a complete basis. Transition metals' outer s and p shells, and the d shells of Ga to Br and In to I, are correlated in these valence bases with no counterpoise correction, which overbinds their saddles and complexes (by up to 26 kJ/mol, or 39%, in a few tests in MP2).", "thermal_terms": "Ideal gases at 1 bar, of rigid rotors with unscaled harmonic vibrations, each in one conformer. The entropy of modes under about 100 cm⁻¹ is damped by Grimme's formula. All the methods share these terms.", "rates": "Transition-state theory from the free reactants over each saddle, with Eckart's tunnelling. That is in series with their meeting, as hard spheres 5 Å across, and with the products' parting, by detailed balance with such a meeting (or for a single product, with its falling apart at kT/h). They're forward rates, in the limit of high pressure, with any complex in a steady state. An error of 10 kJ/mol changes one eightfold at 300 °C. The shared entropies' error can be tenfold too, and isn't in the spread."}, "known_errors": ["Against measurements on small molecules, ωB97M-V missed three of our five marks. Its reaction enthalpies are off by 7 kJ/mol on average (8%) in 27 cases with no transition metal, which passed, and by 20 (24%) in 14 with one, which missed. Its 16 rates of abstraction are off threefold on average, which passed. Its 12 other rates are off twentyfold, and their changes between like cases by 106%, which missed. The worst are its only two of transition metals: Ti(NMe2)4 with NH3 is ten million times too slow, for no known reason, and Fe(CO)4 with H2, which changes spin, 20,000 times too fast. Its 20 activation energies are off by 7 kJ/mol (42%), which missed. In that order CCSD(T), which lacks that Ti case, is off by 6%, 16%, elevenfold, eightfold and 21%. Four more cases have no calculated rate. Nearly all the rates are of silanes and germanes, and none is of Mo, W, Ru, Rh or Ir, nor of an exchange between centres, a silylation, an addition to an oxo or a transfer of O.", "In 47 random cases with a rate, most of them small, a separate search from other random starts gave one over ten times higher in 1 (2%), by 300,000 times, and over ten times lower in 2.", "DFT refines only the potential's lowest saddle for a stage, unless that fails. "], "molecules": {"CoCl2": {"spin": "quartet", "reacting_bonds": ["Co–Cl 2.09 Å, order 1.13"], "charges_e": ["Co +0.44"], "dipole_D": 0.0, "symmetry_number": 2}, "SiH2": {"spin": "singlet", "dipole_D": 0.27, "symmetry_number": 2}, "Co(SiH2Cl)Cl": {"spin": "quartet", "other_spins_over_it_kJ_mol": {"doublet": {"ωB97M-V": 21.1, "PW6B95-D3(BJ)": 21.4, "PBE0-D3(BJ)": 30.3, "r²SCAN-D4": 0.8}}, "reacting_bonds": ["Co–Si 2.33 Å, order 0.86", "Si–Cl 2.20 Å, order 0.78"], "charges_e": ["Co +0.33", "Si +0.19"], "dipole_D": 3.21, "symmetry_number": 1}}, "the_parted_bond_in_the_product": "Co–Cl 2.43 Å, order 0.43", "reaction_enthalpy_at_298_K_kJ_mol": {"ωB97M-V": -169.2, "PW6B95-D3(BJ)": -187.1, "PBE0-D3(BJ)": -195.7, "r²SCAN-D4": -203.9, "CCSD(T)": -167.3, "range": "36.6 kJ/mol, 20% of their mean size", "signs": "agree"}, "of_which_zero_point_kJ_mol": 14.3, "reaction_entropy_at_298_K_J_mol_K": -131.5, "ωB97M-V_reaction_free_energy_at_1_bar_kJ_mol": {"100 °C": -120.1, "200 °C": -106.8, "300 °C": -93.7, "400 °C": -80.6}, "paths": [{"whole_spin": "quartet", "tries": 64, "path": "The lowest found. A lower one may exist.", "stages": [{"no_barrier": "On the potential the free reactants can fall together into the product with no barrier. ωB97X-D3(BJ) single points at 24 places on that approach, from +7 to -214 kJ/mol over those molecules in their lowest spins, show none over 4 kJ/mol, though one between two of them wouldn't show, and that functional and basis tend to bind more than ωB97M-V does."}]}], "rates": {"no_saddle": "The methods enter only by the reaction's free energy, so their agreement says nothing of the rate's error.", "°C": [100, 200, 300, 400], "log10_rate_constant_cm3_per_molecule_and_s": {"hard spheres": [-9.4, -9.3, -9.3, -9.2]}, "ωB97M-V_log10_chance_per_collision": [0.0, 0.0, 0.0, 0.0], "ωB97M-V_limited_at_300_°C_by": "the reactants' meeting, so this is only a ceiling, and the need to line up can make the real rate far lower"}, "doubts": ["A single product has to lose its energy in collisions, so at a reactor's low pressure the rate can be far lower, or the product may fall apart in another way."], "notes_on_the_results": {"doubts": ["In the product the parted bond is only 0.34 Å longer than it was, so some of it remains, as a bridge or as in a σ complex."]}, "run_times": ["search over shapes, conformers and spins, with the learned potential OrbMol-v2, 3 runs (3 to 6 atoms): 10 to 33 s each on 4 vCPUs (AMD EPYC, Intel Xeon).", "ωB97X-D3(BJ) relaxations and vibrations, and single points in four functionals, in PySCF, 2 runs (3 to 6 atoms): 1,022 to 1,593 s each on 16 vCPUs (AMD EPYC).", "ωB97X-D3(BJ) relaxations and vibrations, and single points in four functionals, in PySCF (3 atoms): 13 s on 4 vCPUs (AMD EPYC).", "search for a reaction's path, with the learned potential OrbMol-v2 (6 atoms): 172 s on 16 vCPUs (AMD EPYC).", "ωB97X-D3(BJ) single points along a path, in PySCF (6 atoms): 1,080 s on 8 vCPUs (AMD EPYC).", "ωB97X-D3(BJ) relaxation of a complex, its vibrations, and single points in four functionals, in PySCF (6 atoms): 1,080 s on 8 vCPUs (AMD EPYC).", "CCSD(T) in a triple-zeta basis, and MP2 in that and a quadruple-zeta one, in PySCF, 2 runs (3 to 6 atoms): 379 to 2,788 s each on 8 vCPUs (AMD EPYC, Intel Xeon).", "CCSD(T) in a triple-zeta basis, and MP2 in that and a quadruple-zeta one, in PySCF (3 atoms): 7 s on 4 vCPUs (AMD EPYC)."]}